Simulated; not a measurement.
{"series": "The 180° wall on (010), with the tetragonal pattern reversed and the polar layers in register, which is locally Pbca, moving so that the threefold oxygens pass through the cations' plane, into the next tetrahedron along c, with La in place of a cation, with a charge of −1, at (0, 0, 0) of the non-polar parent's cell, in a supercell of 168 sites", "what_changes": "the crystal", "about": "These values are gathered from the members' own records, and the series may have further members that aren't given here. A pair of members is compared in the methods that have both. The methods disagree on it if two put it in opposite orders, each by more than any stated margin, and it's otherwise too close to tell if one is within that margin. Signs are counted likewise. A percentage is null where the mean size is within the margin. Agreement between methods doesn't show that they're right.", "quantities": [{"quantity": "the defect's binding energy to the wall, in eV", "methods_and_checks": ["Plane-wave PAW DFT at 0 K in the DFT code. The structures are r²SCAN+rVV10's, and the other methods are single points on those, scaled to their own lattices. No measured binding energy was found. In cells of 1.5 to 2.25 times the area, those of 54 cases in wurtzites changed on average by 7% of their mean size (one more took another form), three in PbTiO₃ by 27% and nine in HfO₂ by 23%."], "members": [{"member": "HfO₂", "r²SCAN+rVV10": 0.082, "r²SCAN": 0.082, "PBEsol": 0.073, "LDA": 0.072, "HSE06": 0.079}, {"member": "Hf₀.₅Zr₀.₅O₂ (ordered, in planes that alternate along c)", "r²SCAN+rVV10": 0.078, "r²SCAN": 0.08, "PBEsol": 0.071, "LDA": 0.067, "HSE06": 0.084}, {"member": "ZrO₂", "r²SCAN+rVV10": 0.083, "r²SCAN": 0.084, "PBEsol": 0.073, "LDA": 0.071, "HSE06": 0.083}], "agreement": {"margin": 0.02, "all methods": {"on_each_member's_sign": {"agree": 3, "disagree": 0}, "on_each_pair's_order": {"agree": 0, "disagree": 0, "too_close_to_tell": 3}}, "r²SCAN against r²SCAN+rVV10": {"on_each_member's_sign": {"agree": 3, "disagree": 0}, "on_each_pair's_order": {"agree": 0, "disagree": 0, "too_close_to_tell": 3}, "mean_difference": 0.001, "mean_absolute_difference_as_percent_of_the_mean_size": 1.2, "mean_absolute_difference_in_changes_between_members_as_percent_of_their_mean_size": null}, "PBEsol against r²SCAN+rVV10": {"on_each_member's_sign": {"agree": 3, "disagree": 0}, "on_each_pair's_order": {"agree": 0, "disagree": 0, "too_close_to_tell": 3}, "mean_difference": -0.00867, "mean_absolute_difference_as_percent_of_the_mean_size": 10.7, "mean_absolute_difference_in_changes_between_members_as_percent_of_their_mean_size": null}, "LDA against r²SCAN+rVV10": {"on_each_member's_sign": {"agree": 3, "disagree": 0}, "on_each_pair's_order": {"agree": 0, "disagree": 0, "too_close_to_tell": 3}, "mean_difference": -0.011, "mean_absolute_difference_as_percent_of_the_mean_size": 13.6, "mean_absolute_difference_in_changes_between_members_as_percent_of_their_mean_size": null}, "HSE06 against r²SCAN+rVV10": {"on_each_member's_sign": {"agree": 3, "disagree": 0}, "on_each_pair's_order": {"agree": 0, "disagree": 0, "too_close_to_tell": 3}, "mean_difference": 0.001, "mean_absolute_difference_as_percent_of_the_mean_size": 3.7, "mean_absolute_difference_in_changes_between_members_as_percent_of_their_mean_size": null}}}, {"quantity": "the barrier of the step through the defect, as the mean of its two directions, less the clean wall's, in eV", "methods_and_checks": ["Plane-wave PAW DFT at 0 K in the DFT code. The structures are r²SCAN+rVV10's, and the other methods are single points on those, scaled to their own lattices. These barriers are for a periodic cell, and none has been checked against a measurement. In AlN eight defects' effects on one changed by 100% of their mean size, on average, in a cell of twice the area."], "members": [{"member": "HfO₂", "r²SCAN+rVV10": 0.028, "r²SCAN": 0.053, "PBEsol": 0.03, "LDA": -0.009, "HSE06": 0.051}, {"member": "Hf₀.₅Zr₀.₅O₂ (ordered, in planes that alternate along c)", "r²SCAN+rVV10": 0.049, "r²SCAN": 0.075, "PBEsol": 0.049, "LDA": 0.008, "HSE06": 0.078}, {"member": "ZrO₂", "r²SCAN+rVV10": 0.033, "r²SCAN": 0.057, "PBEsol": 0.038, "LDA": 0.001, "HSE06": 0.064}], "agreement": {"margin": 0.02, "all methods": {"on_each_member's_sign": {"agree": 0, "disagree": 0, "too_close_to_tell": 3}, "on_each_pair's_order": {"agree": 0, "disagree": 0, "too_close_to_tell": 3}}, "r²SCAN against r²SCAN+rVV10": {"on_each_member's_sign": {"agree": 3, "disagree": 0}, "on_each_pair's_order": {"agree": 1, "disagree": 0, "too_close_to_tell": 2}, "mean_difference": 0.025, "mean_absolute_difference_as_percent_of_the_mean_size": 68.2, "mean_absolute_difference_in_changes_between_members_as_percent_of_their_mean_size": null}, "PBEsol against r²SCAN+rVV10": {"on_each_member's_sign": {"agree": 3, "disagree": 0}, "on_each_pair's_order": {"agree": 0, "disagree": 0, "too_close_to_tell": 3}, "mean_difference": 0.00233, "mean_absolute_difference_as_percent_of_the_mean_size": 6.4, "mean_absolute_difference_in_changes_between_members_as_percent_of_their_mean_size": null}, "LDA against r²SCAN+rVV10": {"on_each_member's_sign": {"agree": 0, "disagree": 0, "too_close_to_tell": 3}, "on_each_pair's_order": {"agree": 0, "disagree": 0, "too_close_to_tell": 3}, "mean_difference": -0.0367, "mean_absolute_difference_as_percent_of_the_mean_size": 100.0, "mean_absolute_difference_in_changes_between_members_as_percent_of_their_mean_size": null}, "HSE06 against r²SCAN+rVV10": {"on_each_member's_sign": {"agree": 3, "disagree": 0}, "on_each_pair's_order": {"agree": 1, "disagree": 0, "too_close_to_tell": 2}, "mean_difference": 0.0277, "mean_absolute_difference_as_percent_of_the_mean_size": 75.5, "mean_absolute_difference_in_changes_between_members_as_percent_of_their_mean_size": null}}}, {"quantity": "the highest climb to pass the defect, in the harder direction, less the clean wall's barrier, in eV", "methods_and_checks": ["Plane-wave PAW DFT at 0 K in the DFT code. The structures are r²SCAN+rVV10's, and the other methods are single points on those, scaled to their own lattices. These barriers are for a periodic cell, and none has been checked against a measurement. In AlN eight defects' effects on one changed by 100% of their mean size, on average, in a cell of twice the area."], "members": [{"member": "HfO₂", "r²SCAN+rVV10": 0.211, "r²SCAN": 0.203, "PBEsol": 0.197, "LDA": 0.207, "HSE06": 0.193}, {"member": "Hf₀.₅Zr₀.₅O₂ (ordered, in planes that alternate along c)", "r²SCAN+rVV10": 0.191, "r²SCAN": 0.184, "PBEsol": 0.18, "LDA": 0.187, "HSE06": 0.181}, {"member": "ZrO₂", "r²SCAN+rVV10": 0.17, "r²SCAN": 0.162, "PBEsol": 0.159, "LDA": 0.167, "HSE06": 0.159}], "agreement": {"margin": 0.02, "all methods": {"on_each_member's_sign": {"agree": 3, "disagree": 0}, "on_each_pair's_order": {"agree": 1, "disagree": 0, "too_close_to_tell": 2}}, "r²SCAN against r²SCAN+rVV10": {"on_each_member's_sign": {"agree": 3, "disagree": 0}, "on_each_pair's_order": {"agree": 2, "disagree": 0, "too_close_to_tell": 1}, "mean_difference": -0.00767, "mean_absolute_difference_as_percent_of_the_mean_size": 4.0, "mean_absolute_difference_in_changes_between_members_as_percent_of_their_mean_size": 2.4}, "PBEsol against r²SCAN+rVV10": {"on_each_member's_sign": {"agree": 3, "disagree": 0}, "on_each_pair's_order": {"agree": 2, "disagree": 0, "too_close_to_tell": 1}, "mean_difference": -0.012, "mean_absolute_difference_as_percent_of_the_mean_size": 6.3, "mean_absolute_difference_in_changes_between_members_as_percent_of_their_mean_size": 7.3}, "LDA against r²SCAN+rVV10": {"on_each_member's_sign": {"agree": 3, "disagree": 0}, "on_each_pair's_order": {"agree": 1, "disagree": 0, "too_close_to_tell": 2}, "mean_difference": -0.00367, "mean_absolute_difference_as_percent_of_the_mean_size": 1.9, "mean_absolute_difference_in_changes_between_members_as_percent_of_their_mean_size": 2.4}, "HSE06 against r²SCAN+rVV10": {"on_each_member's_sign": {"agree": 3, "disagree": 0}, "on_each_pair's_order": {"agree": 2, "disagree": 0, "too_close_to_tell": 1}, "mean_difference": -0.013, "mean_absolute_difference_as_percent_of_the_mean_size": 6.8, "mean_absolute_difference_in_changes_between_members_as_percent_of_their_mean_size": 19.5}}}]}